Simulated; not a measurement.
{"formula": "FrGdS4", "space_group": "P4/nbm", "property": "band gap", "method": {"name": "HSE06, without phonons or spin–orbit coupling, but for the values that name the coupling", "program": "dft", "known_error": "In our tests on 150 semiconductors to which it gave 1 to 4 eV, HSE06 missed the measured gap by 0.3 eV on average, and was up to about 1 eV too narrow in ionic ones."}, "notes": ["HSE06's band edges were sought on its k-mesh, at points where the ground state's bands lie at or near their edges, and where its own levels pointed to a narrower gap. So a place that symmetry doesn't fix is usually taken from those bands, and is only rough.", "That is with the moments along c, and is only an estimate, since a magnet's band edges may be other states in the two methods.", "Coordinates of k are in the reciprocal axes of the conventional cell.", "The remaining notes are on the crystal's structure and ground state.", "Nearly all the compounds of Fr from which the hull is built are copies of like elements' compounds, so a missing competing phase is likelier than usual.", "r²SCAN+rVV10 can choose the wrong magnetic order, or give one to a crystal that really has none."], "values": {"band_gap_eV": 2.07, "gap_type": "indirect", "valence_top_at": "Γ", "conduction_bottom_at": "near k = (0.29, 0.29, 0)", "least_direct_gap_eV": 2.1, "least_direct_gap_at": "Γ", "band_gap_with_spin_orbit_eV": 2.06}, "structure": {"origin_choice": 2, "cell": {"a": 5.989, "c": 8.753}, "sites": [["Fr", "2a", 0.25, 0.25, 0], ["Gd", "2b", 0.25, 0.25, 0.5], ["S", "8m", 0.1258, 0.8742, 0.3142]], "relaxed_in": "r²SCAN+rVV10", "starting_structure": "a guess, made by putting other elements into another crystal's structure, with its cell estimated from like compounds, by learned potentials and a fit to DFT's volumes"}, "ground_state": {"method": "r²SCAN+rVV10", "program": "dft", "energy_above_hull_meV_per_atom": 8, "band_gap_eV": 1.43, "band_gap_with_spin_orbit_eV": 1.43, "magnetic_order": "antiferromagnetic"}, "notes_on_the_results": {"notes": ["The gap with spin–orbit coupling is HSE06's, less the 0.01 eV that the coupling takes from the gap in r²SCAN+rVV10 on this structure."]}, "run_times": {"this_property": ["HSE06 single point with band energies (12 atoms, 32 k-points, bands at 1 k-point, spin-polarised): 48 s on 32 vCPUs (Intel Xeon)."]}}